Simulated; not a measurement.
{"series": "Core-level shifts of the host's atoms around a guest on a site of Zn next to N on a site of O in wurtzite ZnO", "what_changes": "the guest and the charge, and with them at times the shape or the kind of site", "about": "These values are gathered from the members' own records, and the series may have further members that aren't given here. A pair of members is compared in the methods that have both. The methods disagree on it if two put it in opposite orders, each by more than any stated margin, and it's otherwise too close to tell if one is within that margin. Signs are counted likewise. A percentage is null where the mean size is within the margin. Agreement between methods doesn't show that they're right.", "quantities": [{"quantity": "the O 1s shift of any O that is bonded to H, or else of the defect's own O, or else of the one whose bonds it changes most, or if our count of bonds finds none, of the one within 5.5 Å that has the largest initial-state shift, against its own site in the perfect crystal (or, if it's on none, the mean of the sites), in eV", "methods_and_checks": ["Each is a ΔSCF shift in VASP, with a whole core hole, on r²SCAN's structure in a cell of 140 sites, and is positive for a higher binding energy. A small v is a vacancy. This method missed its lab check: r²SCAN's shifts of hosts' atoms were a mean 56% off those measured for the same bonds at surfaces, at interfaces and in films, mostly too large at charged defects and too small at neutral ones, and its shifts of guests were 89% off. That of Si–H in silicon had the wrong sign, and no metal's line was checked."], "members": [{"member": "Al_Zn–N_O(0)", "note": "The O is on or near a site of its own, 1.8 Å from the nearest part of the defect, and has 1 Al at 1.81 Å and 3 Zn at 2.01 to 2.05 Å.", "r²SCAN": 0.52, "HSE06": 0.55, "PBEsol": 0.46}, {"member": "Ga_Zn–N_O(0)", "note": "The O is on or near a site of its own, 1.9 Å from the nearest part of the defect, and has 1 Ga at 1.90 Å and 3 Zn at 2.00 to 2.03 Å.", "r²SCAN": 0.44, "HSE06": 0.48, "PBEsol": 0.41}], "agreement": {"margin": 0.1, "all methods": {"on_each_member's_sign": {"agree": 2, "disagree": 0}, "on_each_pair's_order": {"agree": 0, "disagree": 0, "too_close_to_tell": 1}}, "HSE06 against r²SCAN": {"on_each_member's_sign": {"agree": 2, "disagree": 0}, "on_each_pair's_order": {"agree": 0, "disagree": 0, "too_close_to_tell": 1}, "mean_difference": 0.035, "mean_absolute_difference_as_percent_of_the_mean_size": 7.3, "mean_absolute_difference_in_changes_between_members_as_percent_of_their_mean_size": null}, "PBEsol against r²SCAN": {"on_each_member's_sign": {"agree": 2, "disagree": 0}, "on_each_pair's_order": {"agree": 0, "disagree": 0, "too_close_to_tell": 1}, "mean_difference": -0.045, "mean_absolute_difference_as_percent_of_the_mean_size": 9.4, "mean_absolute_difference_in_changes_between_members_as_percent_of_their_mean_size": null}}}]}